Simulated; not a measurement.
{"series": "On α-AlF₃(11-20), one Al atom takes one py after another", "what_changes": "their number", "about": "These values are gathered from the members' own records, and the series may have further members that aren't given here. A pair of members is compared in the methods that have both. The methods disagree on it if two put it in opposite orders, each by more than any stated margin, and it's otherwise too close to tell if one is within that margin. Signs are counted likewise. A percentage is null where the mean size is within the margin. Agreement between methods doesn't show that they're right.", "quantities": [{"quantity": "the energy to take up the last ligand, in eV", "methods_and_checks": ["A model of a step in thermal atomic layer etching. Materials and reagents are varied systematically, so this pair needn't be a known or workable etch. Each value is the energy of its equation's right side less the left, so a large positive one is a very unfavourable step. What isn't in square brackets is a gas. Each gas is the one written molecule, though some would condense or form dimers, as those of Al and Ga do strongly. Plane-wave PAW DFT, with no zero-point terms. Learned potentials proposed the structures, r²SCAN+rVV10 converged them, and any other method is a single point on those. RPBE has no dispersion term, so can put a state that dispersion binds, as it does a large adsorbed molecule, far too high. This sort of step hasn't been checked against measurements on surfaces. With two or more ligands on the atom, one search alone can miss a far lower form. "], "members": [{"member": "1", "note": "[surface] + pyridine → [Al with 1 py]. py is pyridine.", "r²SCAN+rVV10": -2.1, "HSE06-D3(BJ)": -2.0, "rev-vdW-DF2": -1.87, "RPBE": -1.02, "ωB97M-V": -2.05}, {"member": "2", "note": "[Al with 1 py] + pyridine → [Al with 2 py]. py is pyridine. By a learned potential, the surface with 2 py on its Al atom is metastable by about 0.3 eV.", "r²SCAN+rVV10": -1.59, "HSE06-D3(BJ)": -1.48, "rev-vdW-DF2": -1.33, "RPBE": -0.04, "ωB97M-V": -1.58}], "agreement": {"margin": 0.03, "all methods but RPBE": {"on_each_member's_sign": {"agree": 2, "disagree": 0}, "on_each_pair's_order": {"agree": 1, "disagree": 0}}, "all methods": {"on_each_member's_sign": {"agree": 2, "disagree": 0}, "on_each_pair's_order": {"agree": 1, "disagree": 0}}, "HSE06-D3(BJ) against r²SCAN+rVV10": {"on_each_member's_sign": {"agree": 2, "disagree": 0}, "on_each_pair's_order": {"agree": 1, "disagree": 0}, "mean_difference": 0.105, "mean_absolute_difference_as_percent_of_the_mean_size": 5.7, "mean_absolute_difference_in_changes_between_members_as_percent_of_their_mean_size": 2.0}, "rev-vdW-DF2 against r²SCAN+rVV10": {"on_each_member's_sign": {"agree": 2, "disagree": 0}, "on_each_pair's_order": {"agree": 1, "disagree": 0}, "mean_difference": 0.245, "mean_absolute_difference_as_percent_of_the_mean_size": 13.3, "mean_absolute_difference_in_changes_between_members_as_percent_of_their_mean_size": 5.9}, "ωB97M-V against r²SCAN+rVV10": {"on_each_member's_sign": {"agree": 2, "disagree": 0}, "on_each_pair's_order": {"agree": 1, "disagree": 0}, "mean_difference": 0.03, "mean_absolute_difference_as_percent_of_the_mean_size": 1.6, "mean_absolute_difference_in_changes_between_members_as_percent_of_their_mean_size": 7.8}, "RPBE against r²SCAN+rVV10": {"on_each_member's_sign": {"agree": 2, "disagree": 0}, "on_each_pair's_order": {"agree": 1, "disagree": 0}, "mean_difference": 1.31, "mean_absolute_difference_as_percent_of_the_mean_size": 71.3, "mean_absolute_difference_in_changes_between_members_as_percent_of_their_mean_size": 92.2}}}, {"quantity": "the energy for the atom to leave with its ligands, in eV", "methods_and_checks": ["A model of a step in thermal atomic layer etching. Materials and reagents are varied systematically, so this pair needn't be a known or workable etch. Each value is the energy of its equation's right side less the left, so a large positive one is a very unfavourable step. What isn't in square brackets is a gas. Each gas is the one written molecule, though some would condense or form dimers, as those of Al and Ga do strongly. Plane-wave PAW DFT, with no zero-point terms. Learned potentials proposed the structures, r²SCAN+rVV10 converged them, and any other method is a single point on those. RPBE has no dispersion term, so can put a state that dispersion binds, as it does a large adsorbed molecule, far too high. This sort of step hasn't been checked against measurements on surfaces. With two or more ligands on the atom, one search alone can miss a far lower form. "], "members": [{"member": "1", "note": "[Al with 1 py] → [vacancy] + AlF₃(py). In r²SCAN+rVV10 the vacancy can heal by 0.9 eV.", "r²SCAN+rVV10": 4.37, "HSE06-D3(BJ)": 3.97, "rev-vdW-DF2": 3.56, "RPBE": 1.72, "ωB97M-V": 4.18}, {"member": "2", "note": "[Al with 2 py] → [vacancy] + AlF₃(py)₂. By a learned potential, the surface with 2 py on its Al atom is metastable by about 0.3 eV. In r²SCAN+rVV10 the vacancy can heal by 0.9 eV.", "r²SCAN+rVV10": 5.07, "HSE06-D3(BJ)": 4.65, "rev-vdW-DF2": 4.13, "RPBE": 1.35, "ωB97M-V": 4.92}], "agreement": {"margin": 0.03, "all methods but RPBE": {"on_each_member's_sign": {"agree": 2, "disagree": 0}, "on_each_pair's_order": {"agree": 1, "disagree": 0}}, "all methods": {"on_each_member's_sign": {"agree": 2, "disagree": 0}, "on_each_pair's_order": {"agree": 0, "disagree": 1}}, "HSE06-D3(BJ) against r²SCAN+rVV10": {"on_each_member's_sign": {"agree": 2, "disagree": 0}, "on_each_pair's_order": {"agree": 1, "disagree": 0}, "mean_difference": -0.41, "mean_absolute_difference_as_percent_of_the_mean_size": 8.7, "mean_absolute_difference_in_changes_between_members_as_percent_of_their_mean_size": 2.9}, "rev-vdW-DF2 against r²SCAN+rVV10": {"on_each_member's_sign": {"agree": 2, "disagree": 0}, "on_each_pair's_order": {"agree": 1, "disagree": 0}, "mean_difference": -0.875, "mean_absolute_difference_as_percent_of_the_mean_size": 18.5, "mean_absolute_difference_in_changes_between_members_as_percent_of_their_mean_size": 18.6}, "ωB97M-V against r²SCAN+rVV10": {"on_each_member's_sign": {"agree": 2, "disagree": 0}, "on_each_pair's_order": {"agree": 1, "disagree": 0}, "mean_difference": -0.17, "mean_absolute_difference_as_percent_of_the_mean_size": 3.6, "mean_absolute_difference_in_changes_between_members_as_percent_of_their_mean_size": 5.7}, "RPBE against r²SCAN+rVV10": {"on_each_member's_sign": {"agree": 2, "disagree": 0}, "on_each_pair's_order": {"agree": 0, "disagree": 1}, "mean_difference": -3.19, "mean_absolute_difference_as_percent_of_the_mean_size": 67.5, "mean_absolute_difference_in_changes_between_members_as_percent_of_their_mean_size": 152.9}}}, {"quantity": "the energy of the whole removal from this site, in eV", "methods_and_checks": ["A model of a step in thermal atomic layer etching. Materials and reagents are varied systematically, so this pair needn't be a known or workable etch. Each value is the energy of its equation's right side less the left, so a large positive one is a very unfavourable step. What isn't in square brackets is a gas. Each gas is the one written molecule, though some would condense or form dimers, as those of Al and Ga do strongly. Plane-wave PAW DFT, with no zero-point terms. Learned potentials proposed the structures, r²SCAN+rVV10 converged them, and any other method is a single point on those. RPBE has no dispersion term, so can put a state that dispersion binds, as it does a large adsorbed molecule, far too high. This sort of step hasn't been checked against measurements on surfaces. With two or more ligands on the atom, one search alone can miss a far lower form. "], "members": [{"member": "1", "note": "[surface] + pyridine → [vacancy] + AlF₃(py). In r²SCAN+rVV10 the vacancy can heal by 0.9 eV.", "r²SCAN+rVV10": 2.27, "HSE06-D3(BJ)": 1.97, "rev-vdW-DF2": 1.69, "RPBE": 0.7, "ωB97M-V": 2.13}, {"member": "2", "note": "[surface] + 2 pyridine → [vacancy] + AlF₃(py)₂. In r²SCAN+rVV10 the vacancy can heal by 0.9 eV.", "r²SCAN+rVV10": 1.38, "HSE06-D3(BJ)": 1.17, "rev-vdW-DF2": 0.92, "RPBE": 0.3, "ωB97M-V": 1.28}], "agreement": {"margin": 0.03, "all methods but RPBE": {"on_each_member's_sign": {"agree": 2, "disagree": 0}, "on_each_pair's_order": {"agree": 1, "disagree": 0}}, "all methods": {"on_each_member's_sign": {"agree": 2, "disagree": 0}, "on_each_pair's_order": {"agree": 1, "disagree": 0}}, "HSE06-D3(BJ) against r²SCAN+rVV10": {"on_each_member's_sign": {"agree": 2, "disagree": 0}, "on_each_pair's_order": {"agree": 1, "disagree": 0}, "mean_difference": -0.255, "mean_absolute_difference_as_percent_of_the_mean_size": 14.0, "mean_absolute_difference_in_changes_between_members_as_percent_of_their_mean_size": 10.1}, "rev-vdW-DF2 against r²SCAN+rVV10": {"on_each_member's_sign": {"agree": 2, "disagree": 0}, "on_each_pair's_order": {"agree": 1, "disagree": 0}, "mean_difference": -0.52, "mean_absolute_difference_as_percent_of_the_mean_size": 28.5, "mean_absolute_difference_in_changes_between_members_as_percent_of_their_mean_size": 13.5}, "ωB97M-V against r²SCAN+rVV10": {"on_each_member's_sign": {"agree": 2, "disagree": 0}, "on_each_pair's_order": {"agree": 1, "disagree": 0}, "mean_difference": -0.12, "mean_absolute_difference_as_percent_of_the_mean_size": 6.6, "mean_absolute_difference_in_changes_between_members_as_percent_of_their_mean_size": 4.5}, "RPBE against r²SCAN+rVV10": {"on_each_member's_sign": {"agree": 2, "disagree": 0}, "on_each_pair's_order": {"agree": 1, "disagree": 0}, "mean_difference": -1.32, "mean_absolute_difference_as_percent_of_the_mean_size": 72.6, "mean_absolute_difference_in_changes_between_members_as_percent_of_their_mean_size": 55.1}}}, {"quantity": "the energy of the whole removal from the bulk crystal, in eV", "methods_and_checks": ["A model of a step in thermal atomic layer etching. Materials and reagents are varied systematically, so this pair needn't be a known or workable etch. Each value is the energy of its equation's right side less the left, so a large positive one is a very unfavourable step. What isn't in square brackets is a gas. Each gas is the one written molecule, though some would condense or form dimers, as those of Al and Ga do strongly. Plane-wave PAW DFT, with no zero-point terms. Learned potentials proposed the structures, r²SCAN+rVV10 converged them, and any other method is a single point on those. RPBE has no dispersion term, so can put a state that dispersion binds, as it does a large adsorbed molecule, far too high. This sort of step hasn't been checked against measurements on surfaces. With two or more ligands on the atom, one search alone can miss a far lower form. "], "members": [{"member": "1", "note": "[Al's share of the crystal] + pyridine → AlF₃(py).", "r²SCAN+rVV10": 1.42, "HSE06-D3(BJ)": 1.2, "rev-vdW-DF2": 0.99, "RPBE": 0.28, "ωB97M-V": 1.33}, {"member": "2", "note": "[Al's share of the crystal] + 2 pyridine → AlF₃(py)₂.", "r²SCAN+rVV10": 0.53, "HSE06-D3(BJ)": 0.4, "rev-vdW-DF2": 0.23, "RPBE": -0.12, "ωB97M-V": 0.48}], "agreement": {"margin": 0.03, "all methods but RPBE": {"on_each_member's_sign": {"agree": 2, "disagree": 0}, "on_each_pair's_order": {"agree": 1, "disagree": 0}}, "all methods": {"on_each_member's_sign": {"agree": 1, "disagree": 1}, "on_each_pair's_order": {"agree": 1, "disagree": 0}}, "HSE06-D3(BJ) against r²SCAN+rVV10": {"on_each_member's_sign": {"agree": 2, "disagree": 0}, "on_each_pair's_order": {"agree": 1, "disagree": 0}, "mean_difference": -0.175, "mean_absolute_difference_as_percent_of_the_mean_size": 17.9, "mean_absolute_difference_in_changes_between_members_as_percent_of_their_mean_size": 10.1}, "rev-vdW-DF2 against r²SCAN+rVV10": {"on_each_member's_sign": {"agree": 2, "disagree": 0}, "on_each_pair's_order": {"agree": 1, "disagree": 0}, "mean_difference": -0.365, "mean_absolute_difference_as_percent_of_the_mean_size": 37.4, "mean_absolute_difference_in_changes_between_members_as_percent_of_their_mean_size": 14.6}, "ωB97M-V against r²SCAN+rVV10": {"on_each_member's_sign": {"agree": 2, "disagree": 0}, "on_each_pair's_order": {"agree": 1, "disagree": 0}, "mean_difference": -0.07, "mean_absolute_difference_as_percent_of_the_mean_size": 7.2, "mean_absolute_difference_in_changes_between_members_as_percent_of_their_mean_size": 4.5}, "RPBE against r²SCAN+rVV10": {"on_each_member's_sign": {"agree": 1, "disagree": 1}, "on_each_pair's_order": {"agree": 1, "disagree": 0}, "mean_difference": -0.895, "mean_absolute_difference_as_percent_of_the_mean_size": 91.8, "mean_absolute_difference_in_changes_between_members_as_percent_of_their_mean_size": 55.1}}}]}